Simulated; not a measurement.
{"formula": "YPd3Sb2", "space_group": "C2/m", "property": "orbital make-up of the electronic states", "method": {"name": "r²SCAN, with Löwdin's projections of the states", "program": "our DFT code", "known_error": "In our tests on 61 crystals, our DFT code and VASP agreed within 0.05 eV on a centre and 1 point on a share nine times in ten, but another choice of orbitals often changes a share by 10 to 60% of itself, and typically moves a centre by 0.1 eV, or by 0.3 for an early metal's d and 0.7 for a metal's p."}, "notes": ["Our DFT code projects the states on free atoms' orbitals, made orthogonal by Löwdin's method, and our own script averages over energy, so counts and shares are approximate.", "A shell's centre is the mean energy of the middle 80% of its filled states, over all its element's atoms, and its marks are the means around their 10% and 90% points. Its count includes its share of the bonds, so a formally empty shell has one too.", "Energies are from the Fermi level, and states are counted down to −12 eV, or −17 for Y 4d, Sb 5s and Sb 5p. A shell may have gaps between its marks, so its centre is a mean and needn't be a level. Weight in a distant band can pull a mark far out, and the centre too.", "Densities of states are of both spins, and are converged to about 5%, except beside narrow peaks and in dips. Those at the Fermi level are averaged over about 0.1 eV, so beside a steep edge they take in its tail.", "The rest of the states lies in shells that aren't named, such as most elements' outer s, or in no orbital, as between the atoms. Most metals' empty p shells aren't projected on, so their neighbours' counts and shares take in part of that weight.", "The d shell of Y is wide enough to take in part of the neighbours' states, so its weight in the filled states and at the Fermi level can be too high.", "These states are calculated without spin–orbit coupling, which would split Sb 5p."], "values": {"filled_shells": {"Y 4d": {"electrons_per_atom": 2.0, "centre_eV": -2.62, "lower_mark_eV": -7.4, "upper_mark_eV": -0.4}, "Pd 4d": {"electrons_per_atom": 9.4, "centre_eV": -3.38, "lower_mark_eV": -5.2, "upper_mark_eV": -1.7}, "Sb 5s": {"electrons_per_atom": 1.5, "centre_eV": -10.37, "lower_mark_eV": -11.4, "upper_mark_eV": -5.1}, "Sb 5p": {"electrons_per_atom": 3.5, "centre_eV": -3.9, "lower_mark_eV": -6.0, "upper_mark_eV": -0.8}}, "states_at_the_fermi_level_per_eV_per_atom": 0.35, "mean_states_per_eV_per_atom_in_ranges_from_the_fermi_level": {"−1.5 to 0 eV": 0.5, "−0.3 to 0 eV": 0.41, "0 to 0.3 eV": 0.33, "0 to 1.5 eV": 0.36}, "shares_at_the_fermi_level_percent": {"Pd 4d": 35, "Sb 5p": 33, "Y 4d": 23, "Sb 5s": 2, "the rest": 7}, "states_at_the_fermi_level_per_eV_per_atom_of_its_element": {"Y 4d": 0.47, "Pd 4d": 0.25, "Sb 5s": 0.024, "Sb 5p": 0.35}}, "structure": {"cell": {"a": 17.463, "b": 4.261, "c": 10.277, "beta": 106.96}, "sites": [["Y", "2a", 0, 0, 0], ["Y", "4i", 0.1606, 0, 0.7046], ["Pd", "2d", 0, 0.5, 0.5], ["Pd", "4i", 0.0427, 0, 0.3257], ["Pd", "4i", 0.2166, 0, 0.3922], ["Pd", "4i", 0.3179, 0, 0.0331], ["Pd", "4i", 0.3899, 0, 0.8172], ["Sb", "4i", 0.195, 0, 0.1304], ["Sb", "4i", 0.3621, 0, 0.5458], ["Sb", "4i", 0.457, 0, 0.2164]], "relaxed_in": "r²SCAN", "starting_structure": "a guess, made by putting other elements into a known structure and scaling its cell"}, "ground_state": {"method": "r²SCAN", "program": "our DFT code", "energy_above_hull_meV_per_atom": 62, "magnetic_order": "none"}, "notes_on_the_results": {"notes": ["Within 1.5 eV of the Fermi level the density of states, per eV and atom and averaged over about 0.1 eV, is highest (0.64) at −1.45 eV. Within 1.5 eV of the Fermi level it is lowest (0.31) at +0.55 eV."]}, "run_times": {"this_property": ["Our DFT code, r²SCAN single point with density of states (18 atoms, 324 k-points, 1,792-point k-mesh for the density of states): 5.1 min on 16 vCPUs (Intel Xeon)."]}}